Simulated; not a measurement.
{"film": "amorphous In–Ga–Zn oxide (In:Ga:Zn = 1:1:2)", "defect": "one added O", "series": "Added O atoms in amorphous In–Ga–Zn oxide (In:Ga:Zn = 1:1:2), from site to site", "method": "Plane-wave PAW DFT in our DFT code, at the one k-point (¼, ¼, ¼) and at the film's own fixed lattice. r²SCAN found the structures, with the middle of a smooth cutoff at 330 eV in the searches and then at 540 eV. HSE06, DD-PBE0 and HISS are single points at those structures, at 510 eV. DD-PBE0 has 1/ε∞ = 0.28 of exact exchange, by the film's calculated ε∞, and HISS is a double range-separated hybrid. An even number of electrons was relaxed without spin, and then tested for a lower magnetic state in r²SCAN, but in the hybrids only at a peroxide's saddles with a narrow gap. \"HSE06, relaxed\" is no single point, but has each structure converged again in HSE06. At each charge DFT relaxed starting structures about the site. Where a first round of those gave a form of the wanted sort, with an even number of electrons, a learned potential proposed more. The lowest form of that sort was taken, which needn't be the lowest in the cell. Where hops were searched, it then settled, step by step, into any lower minimum that it reaches with its charge kept, either over less than 0.2 eV or, if that minimum is no hop away, by a way no higher than its lowest hop. The film wasn't annealed about it. At −2 the added O is an oxide ion like the rest, and is taken to be the one that is left over when all O are matched to the perfect film's sites by the least movement. At 0 two O are bonded, as a peroxide. The first starts lay within about 3.5 Å of the chosen O, and were followed wherever they relaxed to. The charge −1, which has one hole within 4.2 Å of the added O, was searched from their forms. A single hole counts as trapped if two atoms have at least 0.45 of its spin in r²SCAN, by Hirshfeld's moments. r²SCAN tends to spread a hole, and to distort the film too little about it. It may find none where a hybrid would, and the hybrids' single points may bind one too weakly. That, or a missed form, would make the correlation energy U too low. So a hole was also relaxed in HSE06 directly, with the metals pushed back from one O near the defect, and the spin set there. It began from r²SCAN's lowest minimum, or from the form with no hole, and r²SCAN's starts may include its result. In \"HSE06, relaxed\", levels and comparisons between sites take the lower of the two forms, unless that hole went over 4.2 Å away. Where it's over 0.1 eV the lower, those comparisons leave out the other methods' values that involve this charge, as a film's means always do. They leave out those values in every method where HSE06's hole didn't stay at the defect, and r²SCAN's lies over 0.2 eV above one that spread or went elsewhere. A hop moves the defect by over 1.5 Å, or changes which anions are bonded to each other. It keeps its charge all the way, and in r²SCAN has a barrier back of at least 0.15 eV. Ways on which the charge leaves for a band weren't aimed at, and don't count. An oxide ion often moves by pushing on the next, so any O within 3 Å of it may make that move. But where the spare's own place moves no more than 1.5 Å, it's called a rearrangement, and isn't ranked among the ion's hops. A peroxide's paths were searched without spin, so a lower one on which its two holes part would be missed. A hop's barrier is r²SCAN's highest saddle over the start, with no zero-point energy or correction for images. Where it has several, those within 0.1 eV of that one were tested too, and some lower ones, as where its prefactor is large. So was every saddle at which a peroxide's bond is over 1.6 Å long, or shared with a third O, as the hybrids raise those. Its rate adds the waiting time over any of them that lengthens the wait by a quarter or more in some method. An untested one may still be the slowest. A rate is along that one way, and counts no time in any minimum but the start. A hop's end may fall further. A single hop may be undone, so these aren't the activation energies of diffusion. Climbing-image nudged elastic bands (NEBs) ran towards the likeliest neighbouring minima. A saddle was sought at each hump, and any that converged was relaxed down both sides, until saddles, or NEBs with no hump, joined the two ends, or a few rounds had run. The lowest hops found are given, with each sort of end in turn. Rates are from harmonic transition-state theory with quantum modes and no thermal expansion, times Skodje and Truhlar's tunnelling factor for a parabolic barrier. A prefactor is one saddle's rate divided by exp(−barrier/kT), so it includes the zero-point energy, which the barrier leaves out. Every method's rate has r²SCAN's prefactor, in which any other mode within 15 cm⁻¹ of zero counts as 15. The modes are the whole cell's, at the lower cutoff. Structures and charges are r²SCAN's. A way that was still unjoined after a few rounds of NEBs was dropped, unless those put it under every joined hop, in which case more were run. In, Ga and Zn count as bonded to O, F or N within 2.65, 2.35 and 2.5 Å, and to Cl within 0.35 more. Two anions are bonded within 2.1 Å, or 2.3 with Cl. A metal's count of O leaves out an added O₂. Its bond to O is broken or made if it passes that length by 0.15 Å on both sides.", "film's_making": "The film is modelled by 8 cubic, periodic and stoichiometric cells of 162 atoms, with no surface and no hydrogen of their own. A learned potential cooled each from a melt, at 30 K/ps from 1,900 to 700 K, at no pressure. Most compositions were cooled more slowly, but those like this one then tend to crystallise. r²SCAN relaxed the cells to zero pressure, though a cube keeps a shear stress of about 1 GPa, and aged them: it put a vacancy (neutral, and +2) or a proton at each O, or a hydride beside each metal atom, relaxed, undid that and relaxed again, and kept any form that was over 0.04 eV lower with no O–O or metal–metal bond. A wider search can still find lower ones. A sputtered or ALD film isn't made so, and its structure may differ.", "known_errors": "At 14 sites of seven such defects in two compositions, r²SCAN's search was repeated with about twice the starts and paths. Two, of F and Cl in an O's place, found lower starts and hadn't ended. Of the others' 14 lowest barriers, eight stayed within 0.05 eV, and six fell, by 3 to 23%, so a lower hop is often missed. Converged again in cells four times as large, in r²SCAN at the lower cutoff, 13 barriers moved by 0.06 eV (root mean square; 4% of their mean), and one of them by about 20%. Another, which moves 26 atoms, didn't converge there. At the same structures, 94 r²SCAN barriers, none of them O₂'s, differed in VASP by 0.05 eV (root mean square; 4% of their mean), and the oxide ion's by 9%. Against the RPA at the same structures, 131 barriers of F, Cl, N₂ and the oxide ion differed by 8% in r²SCAN, 4% in HSE06, 5% in DD-PBE0 and 14% in HISS (root mean squares, over their mean of 1.3 eV). But 31 of a peroxide were on average 5% under the RPA's in r²SCAN, and 28% over it in HSE06, 33% in DD-PBE0 and 55% in HISS. These defects' prefactors weren't tested, and nor was the harmonic approximation.", "lab_check": "We know of no measured barrier or rate that is surely this defect's, so these values are unchecked.", "cell": {"atoms": "In18 Ga18 Zn36 O90", "side_Å": 12.91, "film's_density_g/cm³": 5.67}, "site": "cell 7, site 139, an O that was chosen at random, apart from its cell's others", "charges": [{"charge": "−2", "start": {"it_is": "an oxide ion", "its_anions": [{"atom": "O", "its_metals_(and_how_many_O_each_has)": "Ga at 1.96 Å (5 O), Ga at 1.97 Å (5 O), Zn at 2.01 Å (4 O), Zn at 2.23 Å (5 O)", "Bader_charge_e": -1.33}]}, "other_charges'_lowest_forms,_with_electrons_at_the_conduction_edge": {"0": {"away_Å": 6.3, "over_this_start,_with_that_move_but_no_barrier_eV": {"r²SCAN": 2.14, "HSE06": 2.52, "DD-PBE0": 3.34, "HISS": 3.11, "HSE06, relaxed": 2.56}}, "−1": {"away_Å": 7.1, "over_this_start,_with_that_move_but_no_barrier_eV": {"r²SCAN": 1.41, "HSE06": 1.76, "DD-PBE0": 2.16, "HISS": 1.99, "HSE06, relaxed": 1.78}}}, "search": "43 relaxations at neighbouring places, 38 NEBs and 41 saddles, some of which may be the same", "hops": [{"hop": "the spare oxide ion moves on", "the_spare's_place_moves,_whichever_O_takes_it,_by_Å": 1.64, "saddles_on_the_way": 3, "film's_change": {"furthest_move": "O by 1.64 Å", "move_over_0.5_Å": "8 O, 2 Zn and 1 Ga", "bonds_broken": "1 In–O, 3 Ga–O and 6 Zn–O", "bonds_made": "3 Ga–O and 7 Zn–O"}, "saddle": {"its_unstable_mode_moves_most": "O", "moving_O's_metals": "Ga at 1.80 Å (4 O), In at 2.15 Å (6 O), Zn at 2.37 Å (5 O)", "atoms_within_3.5_Å_of_the_moving_O_xyz": "O 0.00 0.00 0.00; Ga -0.12 1.02 -1.48; In -0.02 -1.58 1.46; Zn 2.34 -0.06 -0.31; Zn -2.40 0.39 0.64; O 1.58 0.79 -2.13; O 2.29 -1.06 1.47; O 0.22 -0.11 2.95; O -2.19 -1.43 1.40; O -1.85 2.26 0.58; O 0.73 -2.95 0.02; O -1.18 0.19 -2.80; Zn 1.37 -1.12 -2.87; Ga 1.98 0.27 2.73; O -0.54 2.82 -1.83", "imaginary_wavenumber_cm⁻¹": 150}, "end": {"it_is": "an oxide ion", "its_anions": [{"atom": "O", "its_metals_(and_how_many_O_each_has)": "Ga at 1.96 Å (5 O), Ga at 1.97 Å (5 O), Zn at 2.08 Å (4 O), Zn at 2.08 Å (5 O)", "Bader_charge_e": -1.3}]}, "end_over_the_start_eV": {"r²SCAN": 0.62, "HSE06": 0.66, "DD-PBE0": 0.65, "HISS": 0.62, "HSE06, relaxed": 0.67}, "barrier_eV": {"r²SCAN": 1.02, "HSE06": 1.08, "DD-PBE0": 1.08, "HISS": 1.09, "HSE06, relaxed": 1.08}, "barrier's_range_across_methods": {"eV": 0.07, "percent_of_their_mean": 7}, "zero-point_change_eV": 0.0, "rates": {"100 °C": {"prefactor_THz": 9.4, "log10_of_the_rate_per_second": {"r²SCAN": -0.7, "HSE06": -1.6, "DD-PBE0": -1.6, "HISS": -1.7, "HSE06, relaxed": -1.7}, "range_in_decades": 1.0}, "250 °C": {"prefactor_THz": 10.0, "log10_of_the_rate_per_second": {"r²SCAN": 3.2, "HSE06": 2.6, "DD-PBE0": 2.6, "HISS": 2.5, "HSE06, relaxed": 2.6}, "range_in_decades": 0.7}, "400 °C": {"prefactor_THz": 11.0, "log10_of_the_rate_per_second": {"r²SCAN": 5.4, "HSE06": 5.0, "DD-PBE0": 5.0, "HISS": 4.9, "HSE06, relaxed": 4.9}, "range_in_decades": 0.5}}}, {"hop": "the spare oxide ion moves on", "the_spare's_place_moves,_whichever_O_takes_it,_by_Å": 4.34, "saddles_on_the_way": 1, "film's_change": {"furthest_move": "O by 2.18 Å", "move_over_0.5_Å": "9 O, 5 Zn and 1 Ga", "bonds_broken": "3 Ga–O and 5 Zn–O", "bonds_made": "1 In–O, 1 Ga–O and 6 Zn–O"}, "saddle": {"its_unstable_mode_moves_most": "O", "moving_O's_metals": "Zn at 1.92 Å (4 O), Zn at 1.96 Å (4 O), Zn at 2.00 Å (4 O), Zn at 2.50 Å (5 O)", "atoms_within_3.5_Å_of_the_moving_O_xyz": "O 0.00 0.00 0.00; Zn 0.07 1.73 -0.83; Zn 1.84 -0.14 -0.67; Zn -1.45 -0.78 1.13; Zn -0.77 -0.45 -2.33; O 0.31 -1.20 2.41; O 1.14 -0.94 -2.37; O -1.50 1.36 -2.02; O -2.94 0.38 0.36; Ga 0.95 0.52 2.85; O 2.79 -1.79 0.00; O -0.05 3.32 0.15; O 3.01 1.37 -0.61; Zn 1.96 -2.14 1.79; O 1.16 1.87 -2.67", "imaginary_wavenumber_cm⁻¹": 93}, "end": {"it_is": "an oxide ion", "its_anions": [{"atom": "O", "its_metals_(and_how_many_O_each_has)": "Zn at 1.99 Å (4 O), Zn at 2.00 Å (4 O), Zn at 2.00 Å (4 O), Zn at 2.09 Å (5 O)", "Bader_charge_e": -1.27}]}, "end_over_the_start_eV": {"r²SCAN": 1.0, "HSE06": 1.12, "DD-PBE0": 1.16, "HISS": 1.24}, "barrier_eV": {"r²SCAN": 1.15, "HSE06": 1.29, "DD-PBE0": 1.32, "HISS": 1.4, "HSE06, relaxed": 1.29}, "barrier's_range_across_methods": {"eV": 0.24, "percent_of_their_mean": 19}, "zero-point_change_eV": -0.05, "rates": {"100 °C": {"prefactor_THz": 1400.0, "log10_of_the_rate_per_second": {"r²SCAN": -0.4, "HSE06": -2.2, "DD-PBE0": -2.7, "HISS": -3.7, "HSE06, relaxed": -2.2}, "range_in_decades": 3.3}, "250 °C": {"prefactor_THz": 1400.0, "log10_of_the_rate_per_second": {"r²SCAN": 4.0, "HSE06": 2.8, "DD-PBE0": 2.4, "HISS": 1.7, "HSE06, relaxed": 2.7}, "range_in_decades": 2.3}, "400 °C": {"prefactor_THz": 1400.0, "log10_of_the_rate_per_second": {"r²SCAN": 6.5, "HSE06": 5.5, "DD-PBE0": 5.2, "HISS": 4.7, "HSE06, relaxed": 5.5}, "range_in_decades": 1.8}}, "notes": ["At the end, relaxing in HSE06 led to another structure, with a move of 0.9 Å, so that has no value.", "Its prefactor is unusually large, as the modes are much softer at the saddle. The harmonic rate may be too high.", "Much of the cell rearranges on the way, so its barrier and prefactor may depend strongly on the cell's size."]}], "barriers_of_the_other_hops_that_were_found,_in_r²SCAN_at_the_lower_cutoff_eV": [1.37, 1.62], "notes": ["While its hops were searched, it settled 0.25 eV under the first search's lowest form, in r²SCAN, and they start from there."]}, {"charge": "0", "start": {"it_is": "a peroxide ion", "bonds": ["O–O at 1.483 Å"], "its_anions": [{"atom": "O", "its_metals_(and_how_many_O_each_has)": "Ga at 1.89 Å (4 O), Ga at 1.97 Å (4 O)", "Bader_charge_e": -0.76}, {"atom": "O", "its_metals_(and_how_many_O_each_has)": "Zn at 2.10 Å (4 O), In at 2.14 Å (6 O)", "Bader_charge_e": -0.67}]}, "other_charges'_lowest_forms,_with_electrons_at_the_conduction_edge": {"−1": {"away_Å": 1.5, "over_this_start,_with_that_move_but_no_barrier_eV": {"r²SCAN": -0.73, "HSE06": -0.75, "DD-PBE0": -1.18, "HISS": -1.12, "HSE06, relaxed": -0.78}}, "−2": {"away_Å": 6.3, "over_this_start,_with_that_move_but_no_barrier_eV": {"r²SCAN": -2.14, "HSE06": -2.52, "DD-PBE0": -3.34, "HISS": -3.11, "HSE06, relaxed": -2.56}}}, "search": "36 relaxations at neighbouring places, 22 NEBs and 26 saddles, some of which may be the same", "hops": [{"hop": "the O–O bond passes to another pair of O", "saddles_on_the_way": 1, "film's_change": {"furthest_move": "O by 1.12 Å", "move_over_0.5_Å": "1 O and 1 Zn", "bonds_made": "1 In–O"}, "saddle": {"its_unstable_mode_moves_most": "O", "bonds": ["O–O at 2.054 Å", "O–O at 1.922 Å"], "its_anions": [{"atom": "O", "its_metals_(and_how_many_O_each_has)": "Ga at 1.84 Å (4 O), Ga at 1.88 Å (4 O), In at 2.41 Å (7 O)", "Bader_charge_e": -1.14}, {"atom": "O", "its_metals_(and_how_many_O_each_has)": "Zn at 1.94 Å (4 O), Zn at 1.96 Å (4 O), Zn at 1.99 Å (4 O)", "Bader_charge_e": -0.97}, {"atom": "O", "its_metals_(and_how_many_O_each_has)": "Zn at 1.93 Å (4 O), In at 2.23 Å (7 O)", "Bader_charge_e": -0.66}], "moving_O's_metals": "Zn at 1.93 Å (4 O), In at 2.23 Å (7 O)", "atoms_within_3.5_Å_of_the_moving_O_xyz": "O 0.00 0.00 0.00; O 0.75 1.57 -0.82; Zn 0.88 1.31 1.10; O -0.79 -1.75 0.73; In -2.22 0.13 0.21; Zn -0.18 0.82 -2.38; O -2.02 1.06 -1.67; O 1.36 -2.52 -1.15; O -1.69 2.50 0.86; Ga -1.07 -1.56 2.54; Ga -0.12 -3.17 -0.29; O 2.34 0.64 2.16; O 0.02 -0.38 3.43; Zn 2.66 1.83 -1.32", "imaginary_wavenumber_cm⁻¹": 239}, "end": {"it_is": "a peroxide ion", "bonds": ["O–O at 1.522 Å"], "its_anions": [{"atom": "O", "its_metals_(and_how_many_O_each_has)": "Zn at 2.01 Å (4 O), Zn at 2.03 Å (4 O), Zn at 2.42 Å (5 O)", "Bader_charge_e": -0.75}, {"atom": "O", "its_metals_(and_how_many_O_each_has)": "Zn at 1.87 Å (5 O), In at 2.36 Å (6 O)", "Bader_charge_e": -0.66}]}, "end_over_the_start_eV": {"r²SCAN": 0.63, "HSE06": 0.69, "DD-PBE0": 0.71, "HISS": 0.81, "HSE06, relaxed": 0.69}, "barrier_eV": {"r²SCAN": 0.87, "HSE06": 1.29, "DD-PBE0": 1.37, "HISS": 1.65, "HSE06, relaxed": 1.29}, "barrier's_range_across_methods": {"eV": 0.78, "percent_of_their_mean": 60}, "zero-point_change_eV": -0.05, "rates": {"100 °C": {"prefactor_THz": 31.0, "log10_of_the_rate_per_second": {"r²SCAN": 1.8, "HSE06": -3.9, "DD-PBE0": -5.0, "HISS": -8.7, "HSE06, relaxed": -4.0}, "range_in_decades": 10.5}, "250 °C": {"prefactor_THz": 25.0, "log10_of_the_rate_per_second": {"r²SCAN": 5.0, "HSE06": 1.0, "DD-PBE0": 0.2, "HISS": -2.5, "HSE06, relaxed": 0.9}, "range_in_decades": 7.5}, "400 °C": {"prefactor_THz": 23.0, "log10_of_the_rate_per_second": {"r²SCAN": 6.9, "HSE06": 3.7, "DD-PBE0": 3.1, "HISS": 1.0, "HSE06, relaxed": 3.7}, "range_in_decades": 5.8}}}], "barriers_of_the_other_hops_that_were_found,_in_r²SCAN_at_the_lower_cutoff_eV": [1.17, 1.41, 1.44, 1.87, 2.24, 2.46], "notes": ["r²SCAN's search also met a minimum 0.15 eV under the start, with the defect 4.7 Å away and 7 of the atoms moved by over 0.5 Å.", "In r²SCAN, HSE06, DD-PBE0, HISS and relaxed HSE06, another charge's lowest form lies under the top of every hop that was found, so it may sooner change its charge in a film that has free electrons. Doing so in place may take more."]}], "note_on_the_runs": "A run of rough relaxations has up to four, with the time of all and the steps of the longest.", "run_times": ["rough r²SCAN relaxations of a search, in our DFT code, 21 runs (163 atoms): 330 to 2,473 s each on 4 vCPUs (AMD EPYC, Intel Xeon).", "rough r²SCAN bands, with their saddles and descents, in our DFT code, 60 runs (163 atoms): 234 to 6,191 s each on 4 vCPUs (AMD EPYC, Intel Xeon).", "r²SCAN saddle search and single point, in our DFT code, 3 runs (163 atoms): 364 to 997 s each on 8 vCPUs (Intel Xeon).", "single points in HSE06, DD-PBE0, HISS, with the search for lower states, in our DFT code, 6 runs (163 atoms): 39 to 63 s each on one H100.", "HSE06 saddle search and single point, in our DFT code, 3 runs (163 atoms): 27 to 33 s each on one H100.", "r²SCAN relaxation and single point, in our DFT code, 3 runs (163 atoms): 175 to 870 s each on 8 vCPUs (AMD EPYC, Intel Xeon).", "HSE06 relaxation and single point, in our DFT code, 3 runs (163 atoms): 24 to 28 s each on one H100.", "the whole cell's rough r²SCAN force constants, by finite differences, in our DFT code, 5 runs (163 atoms): 170 to 210 s each on one H100."]}